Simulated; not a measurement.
{"material": "Pm-3m TbHg(100) on I-42m Cu₂ZnGeS₄(001)", "family": "metals on semiconductors and insulators", "design": {"substrate": "Cu2ZnGeS4", "film": "TbHg", "fit": 1}, "method": "One abrupt interface between two stoichiometric slabs in vacuum, at 0 K, with the film strained to the substrate. Indices are on the axes of each space group's standard setting. Each crystal was relaxed beforehand in r²SCAN+rVV10 in VASP. The learned potential PET-MAD ranked its faces and endings, and with D3 chose the arrangement, and but for magnetic metals and some other magnets set the film's thinning and inner displacements and each slab's far face, which DFT holds as they are. r²SCAN+rVV10 in our DFT code (PAW, 480 eV, dipole correction) relaxed up to 6 Å on each side of the interface, and the same atoms of each slab alone, for up to three pairs of endings. The values are those of the pair with the highest work of separation less the cost of its two cuts, which is the potential's less what the bare slabs gain in DFT. Band edges are those of the unstrained bulk crystals in HSE06, plus any spin–orbit shift from r²SCAN in VASP, lined up by the atoms' potentials in each slab's middle, and followed to the interface along any field there.", "check_against_measurements": {"summary": "The barriers were compared with published measurements on 249 pairs, whatever face was measured and with a pair's two barriers related by its measured gap, and were 0.45 eV off for electrons and 0.53 for holes (root mean square), with the largest misses on wide gaps. Their differences between two substrates under one metal beat predicting none, though for electrons only narrowly without the gaps of over 5 eV, but those between two metals on one substrate didn't: they were 0.44 eV off against 0.38, though 70% of those measured at 0.2 eV or more had the right sign. The works were compared with those of 62 pairs, mostly from liquid drops on ceramics or glass and then raised by 28% (the median by which the solid metals' calculated surface energies exceed their liquids' measured surface tensions), and were 0.76 J/m² too high on average, most of all on nitrides, SiC and diamond, and their differences were worse than predicting none (1.04 against 0.54 J/m²). The dipole is unchecked. Where two metals' barriers were calculated to differ by 0.65 eV or more, the measured difference was typically a third of that, so a ranking of metals is the calculation's, and may not hold in real contacts. The 25 electron barriers that were calculated at 0.6 eV or less, with 1.5 eV or more for holes, were 0.5 eV too low on average. About a fifth of the library was added after this comparison: most of its magnets, ordered alloys and semimetals, every crystal of over 24 atoms, and those with Pr, Nd or a noble gas. Eleven electron barriers with those metals, seven of them Cr's, were then 0.77 eV off, or 0.43 without Cr on BN, which was 2.2 eV too low. Three more were stopped unfinished.", "properties": {"electron barrier": {"bar": "missed, with an error in a change of substrate of 0.63 eV, against a bar of 0.40 and 1.31 for predicting no change", "least_change_taken_as_resolved": "0.65 eV"}, "hole barrier": {"bar": "missed, with an error in a change of substrate of 0.80 eV, against a bar of 0.40 and 1.71 for predicting no change", "least_change_taken_as_resolved": "0.8 eV"}}, "failed": {"a barrier's change between two metals on one substrate": "an error of 0.44 eV, against a bar of 0.40 and 0.38 for predicting no change", "work of separation": "an error in a change of 1.04 J/m², against a bar of 0.45 and 0.54 for predicting no change"}}, "warnings": ["The 4f electrons of Tb are held in the core, as for a trivalent atom, by pslibrary's PAW files with an added f projector that was set by agreement with VASP.", "Nothing tests how far the two crystals would react in time, or whether this interface could be grown. Other faces, endings or oxygen contents can give very different values."], "caution": "Some of these results are doubtful; see the notes after them.", "substrate": {"formula": "Cu2ZnGeS4", "space_group": "I-42m", "lattice_lengths_A": [5.262, 5.262, 10.58], "face": "(001)", "cells_in_the_ending": 1, "outer_planes_before_relaxing": "Cu, S₂ at 1.3 Å, ZnGe at 2.6 Å (the cut goes through a plane of Cu₂, and leaves it partly filled, with Cu)", "on_the_relaxed_bare_face": "each element's outermost atom lies at a depth of 0.0 Å for Cu, 0.3 Å for S, 1.6 Å for Zn and 1.7 Å for Ge", "hse06_gap_eV": 1.66, "r2scan_rvv10_gap_without_spin_orbit_coupling_eV": 0.8, "spin_orbit_coupling_included": true, "bare_ionisation_energy_eV": 5.42, "bare_electron_affinity_eV": 3.75}, "film": {"formula": "TbHg", "space_group": "Pm-3m", "lattice_lengths_A": [3.695, 3.695, 3.695], "face": "(100)", "cells_in_the_ending": 1, "outer_planes_before_relaxing": "Tb, Hg at 1.8 Å", "on_the_relaxed_bare_face": "each element's outermost atom lies at a depth of 0.0 Å for Tb and 1.5 Å for Hg", "note": "The lattice lengths are the unstrained crystal's, and the bare levels the strained film's.", "bare_work_function_eV": 3.33}, "fit": "2 cells of TbHg(100) on 1 of Cu₂ZnGeS₄(001), with [01-1] along [100], in 27.7 Å² and 56 atoms; the film is strained by +0.7% and +0.7% in the plane and −0.8% along its normal", "values": {"electron_barrier_eV": 1.06, "hole_barrier_eV": 0.6, "work_of_separation_J_per_m2": 2.83, "shortest_distance_across_A": 2.66, "interface_dipole_eV": -1.48}, "standard_errors": {"electron_barrier_eV": 0.2, "hole_barrier_eV": 0.2, "interface_dipole_eV": 0.2}, "definitions": {"electron_barrier_eV": "The substrate's conduction edge less the Fermi level.", "hole_barrier_eV": "The Fermi level less the substrate's valence edge.", "work_of_separation_J_per_m2": "The energy to part the interface into two relaxed slabs, with the film still strained.", "shortest_distance_across_A": "The shortest distance between an atom of the substrate and one of the film.", "interface_dipole_eV": "How far joining raises the film's levels against the substrate's, from where a common vacuum level puts them.", "standard_errors": "Rough allowances for tied endings, a field in a slab, charge in r²SCAN's bands or a semimetal's gap on the k-mesh. They aren't statistical, and leave out the method's own error."}, "search": ["the learned potential PET-MAD, with D3's dispersion, relaxed 32 placings of 2 pairs of endings, and has a work of separation of 2.91 J/m² for this one", "Cu₂ZnGeS₄ ends, before relaxing and in one cell of its face, in Cu, S₂ at 1.3 Å, ZnGe at 2.6 Å (the cut goes through a plane of Cu₂, and leaves it partly filled, with Cu)", "TbHg ends, before relaxing and in one cell of its face, in Tb, Hg at 1.8 Å", "the potential has no spin, and was given Y in place of Tb"], "other_endings": [], "bonding": "shortest distance across 2.66 Å (Tb–S, the film's atom first); contacts within 1.17 times their covalent radii and 0.7 Å of both atoms' shortest: Tb–S 14.4 per nm² at 2.66–2.72 Å, Tb–Cu 14.4 per nm² at 2.88–2.89 Å, Hg–Cu 3.6 per nm² at 2.94 Å", "structure": {"cell_A": [[5.262, 0.0, 0.0], [0.0, 5.262, 0.0], [0.0, 0.0, 53.76]], "symbols": "Cu S S Zn Ge S S Cu Cu S S Zn Ge S S Cu Cu S S Zn Ge S S Cu Cu S S Zn Ge S S Cu Cu S S Zn Ge S S Cu Hg Tb Hg Tb Hg Tb Hg Tb Hg Tb Hg Tb Hg Tb Hg Tb", "substrate_atoms": 40, "positions_from_the_learned_potential_A": [[2.62, 0.0, 7.14], [1.22, 1.54, 7.4], [4.03, 3.74, 7.4], [5.26, 0.0, 8.73], [2.63, 2.63, 8.78], [1.36, 3.93, 10.13], [3.9, 1.35, 10.13], [0.0, 2.63, 11.41], [2.63, 0.0, 11.44], [3.99, 3.99, 12.73], [1.28, 1.28, 12.73], [2.63, 2.63, 14.07], [0.0, 0.0, 14.07], [3.99, 1.28, 15.42], [1.28, 3.99, 15.42], [2.63, 0.0, 16.72], [0.0, 2.63, 16.72], [1.36, 1.36, 18.02], [3.91, 3.91, 18.02], [0.0, 0.0, 19.36], [2.63, 2.63, 19.36], [1.36, 3.91, 20.71], [3.91, 1.36, 20.71], [0.0, 2.63, 22.01], [2.63, 0.0, 22.01], [3.99, 3.99, 23.31], [1.28, 1.28, 23.31], [2.63, 2.63, 24.65], [0.0, 0.0, 24.65], [3.99, 1.28, 26.0], [1.28, 3.99, 26.0], [2.67, 0.0, 27.3], [0.03, 2.57, 27.31], [1.4, 1.34, 28.65], [3.91, 3.87, 28.6], [0.28, 4.95, 29.82], [2.06, 3.23, 29.78], [5.14, 5.16, 32.09], [2.84, 2.76, 32.01], [1.37, 1.34, 32.78], [1.38, 1.35, 46.62], [1.38, 3.99, 44.99], [1.38, 1.37, 43.12], [1.38, 3.99, 41.3], [1.38, 1.36, 39.47], [1.39, 3.98, 37.63], [1.38, 1.35, 35.7], [1.4, 3.97, 33.94], [4.01, 3.98, 46.62], [4.02, 1.35, 44.99], [4.01, 4.0, 43.12], [4.01, 1.36, 41.3], [4.01, 3.99, 39.47], [4.02, 1.35, 37.66], [4.02, 3.99, 35.85], [4.01, 1.35, 33.99]], "relaxed_positions_A": [[2.62, 0.0, 7.14], [1.22, 1.54, 7.4], [4.03, 3.74, 7.4], [5.26, 0.0, 8.73], [2.63, 2.63, 8.78], [1.36, 3.93, 10.13], [3.9, 1.35, 10.13], [0.0, 2.63, 11.41], [2.63, 0.0, 11.44], [3.99, 3.99, 12.73], [1.28, 1.28, 12.73], [2.63, 2.63, 14.07], [0.0, 0.0, 14.07], [3.99, 1.28, 15.42], [1.28, 3.99, 15.42], [2.63, 0.0, 16.72], [0.0, 2.63, 16.72], [1.36, 1.36, 18.02], [3.91, 3.91, 18.02], [0.0, 0.0, 19.36], [2.63, 2.63, 19.36], [1.36, 3.91, 20.71], [3.91, 1.36, 20.71], [0.0, 2.63, 22.01], [2.63, 0.0, 22.01], [3.99, 3.99, 23.31], [1.28, 1.28, 23.31], [2.63, 2.63, 24.65], [0.0, 0.0, 24.65], [3.99, 1.28, 26.0], [1.28, 3.99, 26.0], [2.67, 0.0, 27.3], [0.03, 2.57, 27.3], [1.4, 1.35, 28.65], [3.92, 3.87, 28.59], [0.26, 4.98, 29.82], [2.05, 3.25, 29.75], [5.14, 5.15, 32.09], [2.82, 2.76, 32.01], [1.37, 1.33, 32.79], [1.38, 1.35, 46.61], [1.38, 3.98, 44.99], [1.38, 1.36, 43.11], [1.38, 3.99, 41.29], [1.38, 1.36, 39.46], [1.38, 3.98, 37.65], [1.36, 1.33, 35.74], [1.38, 3.97, 33.98], [4.01, 3.98, 46.61], [4.02, 1.35, 44.99], [4.01, 3.99, 43.11], [4.01, 1.36, 41.29], [4.01, 3.99, 39.46], [4.01, 1.36, 37.66], [4.02, 3.99, 35.87], [4.0, 1.35, 34.0]], "largest_force_eV_per_A": 0.024}, "notes_on_the_results": {"known_limit": "Against measurements of liquid metals on crystals with a gap, this method's works of separation did worse than predicting no change. They are those of ideal, clean faces, and can be many times the measured ones, above all on diamond, SiC and nitrides. Where our DFT code holds a lanthanide's 4f shell in the core, it uses pslibrary's PAW files with an added f projector. That projector was set by agreement with VASP, so a repeat in VASP isn't wholly independent. Our DFT code often warns that a k-mesh, which is shifted off Γ, lacks the crystal's symmetry. For 107 bulk crystals with that warning, the HSE06 gaps were within 0.1 eV of VASP's. Its effect on the slabs is untested. ", "warnings": ["Cu₂ZnGeS₄'s bare levels, and so the dipole, are those of its partly filled plane, and may be far from a real surface's. So may the line-up, where the crystals hardly bond.", "The Fermi level has reached r²SCAN's own valence band, whose carriers hold it back, so the barriers are less sure. The edges are read just behind the relaxed atoms.", "The joined cell has rearranged, moving an atom of S in Cu₂ZnGeS₄ by 2.1 Å, and another search could end elsewhere."]}, "run_times": ["structure search with the learned potential PET-MAD and D3 (56 atoms): 97 s on 16 vCPUs (Intel Xeon).", "r²SCAN+rVV10 potentials and edges of a bulk crystal in our DFT code (8 atoms): 7 s on 16 vCPUs (AMD EPYC).", "HSE06 band edges of a bulk crystal in our DFT code (8 atoms): 18 s on 16 vCPUs (AMD EPYC).", "r²SCAN+rVV10 relaxation of a slab in our DFT code, 2 runs (40 to 56 atoms): 37 to 228 s each on 16 vCPUs (AMD EPYC, Intel Xeon).", "r²SCAN+rVV10 single point of a slab in our DFT code, 2 runs (40 to 56 atoms): 94 to 216 s each on 16 vCPUs (Intel Xeon).", "r²SCAN+rVV10 relaxation of a slab in our DFT code (16 atoms): 109 s on 16 vCPUs (Intel Xeon).", "r²SCAN+rVV10 single point of a slab in our DFT code (16 atoms): 74 s on 16 vCPUs (Intel Xeon)."]}